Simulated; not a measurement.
{"formula": "ReOF3", "space_group": "P4_2/mnm", "property": "magnetic ground state among collinear orders", "method": {"name": "r²SCAN+rVV10", "program": "dft", "known_error": "On oxides and halides that come out as metals without a U in our tests, it told rightly whether a magnet has a net moment or is an antiferromagnet in 25 of 44, and gave moments to 32 of 38 that have no magnetic order. Its competing phases and elements may have used any of our builds. Put on one zero, their energies agreed within 0.13 meV per atom in nine of ten, but about one magnetic run in fifty ended in another state."}, "notes": ["The values leave out spin–orbit coupling."], "caution": "Some of these results are doubtful; see the notes after them.", "structure": {"cell": {"a": 8.145, "c": 3.698}, "sites": [["Re", "4f", 0.1116, 0.1116, 0], ["O", "4g", 0.389, 0.611, 0], ["F", "4g", 0.1389, 0.8611, 0], ["F", "8i", 0.1045, 0.3383, 0]], "relaxed_in": "r²SCAN+rVV10", "starting_structure": "a guess, made by putting other elements into another crystal's structure, and relaxing or resizing it with learned potentials"}, "values": {"magnetic_order": "none", "kind_of_order_is_decided_in_this_method": true, "net_moment_μB_per_formula_unit": 0.0, "list_of_orders": [{"order": "no moments", "energy_meV_per_magnetic_atom": 0}, {"order": "spins opposed in all of the Re–Re pairs at 2.57 Å (0.3 μB on only half of the Re)", "energy_meV_per_magnetic_atom": 6.0}, {"order": "spins opposed in all of the Re–Re pairs at 2.57 Å and half at 5.01 Å (0.3 μB on Re)", "energy_meV_per_magnetic_atom": 18.1}]}, "ground_state": {"method": "r²SCAN+rVV10", "program": "dft", "energy_above_hull_meV_per_atom": 25}, "notes_on_the_results": {"notes": ["By their coarse meshes of k-points, the list's energies can be several meV off.", "This is the lowest state found from 13 collinear starts. The list's distances and energies, per magnetic atom, are from rougher runs with fewer k-points, on the structure relaxed from parallel spins. The atoms that count as magnetic here are half of the Re.", "In our runs, under 1% of the halogen-rich crystals that began from a measured structure were metals without moments. So the real crystal may distort, split its valences or take moments, and have a gap, though HSE06 seldom opened one in such a metal's own structure.", "Spin–orbit coupling takes the ground state's density of states at the Fermi level from 0.25 to 0.19 per eV per atom."]}}